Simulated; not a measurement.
{"formula": "Na5AuCl4", "space_group": "I4/mmm", "property": "effective masses", "method": {"name": "r²SCAN+rVV10 without spin–orbit coupling or phonons, as the bare bands' conductivity masses, averaged over each edge's carriers at 300 K", "program": "The DFT code and BoltzTraP2 26.3.1", "known_error": "In our tests against HSE06 with spin–orbit coupling, r²SCAN's mean masses were 8% off for the electrons of 12 semiconductors and 13% off for the holes of nine, which were mostly too light."}, "notes": ["A carrier's mass is the harmonic mean over directions.", "The distance to the next band is the least at one k-point, among the states within 0.1 eV of the edge.", "Spin–orbit coupling on its heavy atoms can change the masses markedly.", "Values are capped at 50 mₑ. A heavier mass is only rough, and the interpolation's noise can make it far too light.", "Coordinates of k are in the reciprocal axes of the conventional cell.", "The remaining notes are on the crystal's structure and ground state.", "In our tests on compounds of Rh, Ir, Pd, Pt or Au with oxygen or a halogen, the gap in r²SCAN+rVV10 was typically 30 to 50% narrower than HSE06's, which may itself be too wide."], "values": {"electron_mass_mₑ": 0.48, "electron_masses_by_direction_mₑ": {"in the ab plane": 0.32, "along c": "over 50"}, "electron_density_of_states_mass_mₑ": 1.9, "effective_density_of_conduction_states_at_300_K_per_cm3": 6.6e+19, "conduction_bottom_at": "zone-boundary point k = (0.5, 0, 0.5)", "distance_to_the_next_conduction_band_eV": 1.84, "hole_mass_mₑ": 0.68, "hole_masses_by_direction_mₑ": {"in the ab plane": 0.45, "along c": "over 50"}, "hole_density_of_states_mass_mₑ": 1.2, "effective_density_of_valence_states_at_300_K_per_cm3": 3.3e+19, "valence_top_at": "zone-boundary point k = (0.5, 0.5, 0)", "distance_to_the_next_valence_band_eV": 1.62}, "structure": {"cell": {"a": 3.988, "c": 28.305}, "sites": [["Na", "2a", 0, 0, 0], ["Na", "4e", 0, 0, 0.2005], ["Na", "4e", 0, 0, 0.3956], ["Au", "2b", 0, 0, 0.5], ["Cl", "4e", 0, 0, 0.102], ["Cl", "4e", 0, 0, 0.2986]], "relaxed_in": "r²SCAN+rVV10", "starting_structure": "a guess, made by putting other elements into a known structure and scaling its cell"}, "ground_state": {"method": "r²SCAN+rVV10", "program": "dft", "energy_above_hull_meV_per_atom": 74, "magnetic_order": "none"}, "notes_on_the_results": {"notes": ["Electrons, whose edge lies at the zone-boundary point k = (0.5, 0, 0.5): 0.32 mₑ in the ab plane and 5800 along c, with a harmonic mean of 0.48. Their density-of-states mass, with all bands and valleys, is 1.90 mₑ. At the edge's own wavevector, the next band lies 1.96 eV higher. Among the states within 0.1 eV of the edge, that vertical distance falls to about 1.84 eV.", "Holes, whose edge lies at the zone-boundary point k = (0.5, 0.5, 0): 0.45 mₑ in the ab plane and over 100000 along c, with a harmonic mean of 0.68. Their density-of-states mass, with all bands and valleys, is 1.20 mₑ. At the edge's own wavevector, the next band lies 1.70 eV lower. Among the states within 0.1 eV of the edge, that vertical distance falls to about 1.62 eV."]}, "run_times": {"this_property": ["r²SCAN+rVV10 single point with band energies, 2 runs (10 atoms, 49 k-points): 6 s (bands at 2 k-points) and 11 s (bands at 35 k-points) on 4 vCPUs (Intel Xeon).", "r²SCAN+rVV10 single point with band energies, 5 runs (10 atoms, 49 k-points): from 6 s (bands at 109 k-points) to 17 s (bands at 320 k-points) on 16 vCPUs (Intel Xeon), summing to 50 s.", "BoltzTraP2, band interpolation and Boltzmann transport (10 atoms, 2 bands, 601 irreducible k-points): 21 s on 4 vCPUs (AMD EPYC).", "Together these used 16 vCPU-minutes."]}}